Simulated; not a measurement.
{"formula": "Ra2PbF6", "space_group": "Immm", "property": "orbital make-up of the electronic states", "method": {"name": "r²SCAN, with Löwdin's projections of the states", "program": "our DFT code", "known_error": "In our tests on 61 crystals, our DFT code and VASP agreed within 0.05 eV on a centre and 1 point on a share nine times in ten, but another choice of orbitals often changes a share by 10 to 60% of itself, and typically moves a centre by 0.1 eV, or by 0.3 for an early metal's d and 0.7 for a metal's p."}, "notes": ["Our DFT code projects the states on free atoms' orbitals, made orthogonal by Löwdin's method, and our own script averages over energy, so counts and shares are approximate.", "A shell's centre is the mean energy of the middle 80% of its filled states, over all its element's atoms, and its marks are the means around their 10% and 90% points. Its count includes its share of the bonds, so a formally empty shell has one too.", "What a shell has below the lowest energy that is counted, as in the 2s bands of N, O and F, is left out, so its count can be short.", "Energies are from the valence-band top, and states are counted down to −12 eV, or −17 for Pb 6s. A shell may have gaps between its marks, so its centre is a mean and needn't be a level. Weight in a distant band can pull a mark far out, and the centre too.", "The shares of the highest filled and the lowest empty state are means over any states that are degenerate with them. Those within 0.3 eV can differ, since a flatter band nearby can outweigh that state.", "The rest of the states lies in shells that aren't named, such as most elements' outer s, or in no orbital, as between the atoms. Most metals' empty p shells aren't projected on, so their neighbours' counts and shares take in part of that weight.", "The empty d shell of Ra is projected on for the shares, and not for the counts.", "The d shell of Ra is wide enough to take in part of the neighbours' states, so its weight in the filled states can be too high.", "These states are calculated without spin–orbit coupling, which would split Pb 6p.", "The remaining notes are on the crystal's structure and ground state.", "Nearly all the compounds of Ra from which the hull is built are copies of like elements' compounds, so a missing competing phase is likelier than usual.", "Without spin–orbit coupling, the gap in r²SCAN of a halide of Tl or Pb is typically about 10% too narrow.", "With spin–orbit coupling a gap in r²SCAN is usually too narrow, so it needn't be nearer the real one than the gap without."], "structure": {"cell": {"a": 4.418, "b": 6.243, "c": 13.159}, "sites": [["Ra", "4i", 0, 0, 0.3358], ["Pb", "2a", 0, 0, 0], ["F", "4h", 0, 0.2696, 0.5], ["F", "8l", 0, 0.2406, 0.159]], "relaxed_in": "r²SCAN", "starting_structure": "a guess, made by putting other elements into another crystal's structure, with its cell estimated from like compounds, by learned potentials and a fit to DFT's volumes"}, "values": {"filled_shells": {"Pb 6s": {"electrons_per_atom": 1.9, "centre_eV": -4.34, "lower_mark_eV": -5.9, "upper_mark_eV": -0.2}, "Pb 6p": {"electrons_per_atom": 0.7, "centre_eV": -2.78, "lower_mark_eV": -3.0, "upper_mark_eV": -2.2}, "F 2p": {"electrons_per_atom": 5.8, "centre_eV": -1.98, "lower_mark_eV": -3.2, "upper_mark_eV": -1.3}}, "shares_within_0.3_eV_of_the_valence_band_top_percent": {"F 2p": 66, "Pb 6s": 31, "Ra 6d": 1, "the rest": 2}, "shares_within_0.3_eV_of_the_conduction_band_bottom_percent": {"Pb 6p": 53, "Ra 6d": 14, "F 2p": 7, "the rest": 26}, "shares_of_the_highest_filled_state_percent": {"F 2p": 67, "Pb 6s": 31, "Ra 6d": 1, "the rest": 1}, "shares_of_the_lowest_empty_state_percent": {"Pb 6p": 53, "Ra 6d": 15, "F 2p": 7, "the rest": 25}}, "ground_state": {"method": "r²SCAN", "program": "our DFT code", "energy_above_hull_meV_per_atom": 13, "magnetic_order": "none"}, "run_times": {"this_property": ["Our DFT code, r²SCAN single point with density of states, 2 runs (9 atoms, 6×6×6 k-mesh, 13×13×13 k-mesh for the density of states): 22 to 26 s each on 16 vCPUs (Intel Xeon).", "Of these, the runs added for the analysis of the shells (methods run: r²SCAN) used 5.9 vCPU-minutes.", "Of these, the runs added for the analysis of the band edges (methods run: r²SCAN) used 6.9 vCPU-minutes.", "A calculation may also rest on runs that weren't added for it."]}}